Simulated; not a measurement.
{"material": "F-43m NbFeSb(110) on Pmc2₁ AlInN₂(100) [wurtzite (11-20)]", "family": "junctions of semiconductors and insulators", "design": {"substrate": "AlInN2", "film": "NbFeSb", "fit": 1}, "method": "One abrupt interface between two stoichiometric slabs in vacuum, at 0 K, with the film strained to the substrate. Indices are on the axes of each space group's standard setting. Each crystal was relaxed beforehand in r²SCAN+rVV10 in VASP. The learned potential PET-MAD ranked its faces and endings, and with D3 chose the arrangement, and but for magnetic metals and some other magnets set the film's thinning and inner displacements and each slab's far face, which DFT holds as they are. r²SCAN+rVV10 in our DFT code (PAW, 480 eV, dipole correction) relaxed up to 6 Å on each side of the interface, and the same atoms of each slab alone, for up to three pairs of endings. The values are those of the pair with the highest work of separation less the cost of its two cuts, which is the potential's less what the bare slabs gain in DFT. Band edges are those of the unstrained bulk crystals in HSE06, plus any spin–orbit shift from r²SCAN in VASP, lined up by the atoms' potentials in each slab's middle, and followed to the interface along any field there.", "check_against_measurements": {"summary": "The valence offsets were compared with published measurements on 103 pairs, whatever face was measured, and the conduction offsets on 40, many of them derived from measured gaps. They were 0.91 and 0.93 eV off (root mean square). Half of the valence offsets were within 0.38 eV, but 19 missed by over 1 eV, and the worst by 3.9 eV. Sorted afterwards, those with a face that is said to be made neutral by a partly filled plane, or with a warning of a field, did no better than predicting no change, and those with a gap of over 6 eV were about 1.2 eV off. The work and the dipole are unchecked. About a fifth of the library was added after this comparison: most of its magnets, ordered alloys and semimetals, every crystal of over 24 atoms, and those with Pr, Nd or a noble gas.", "properties": {"valence offset": {"bar": "missed, with a mean error in a change of 0.92 eV, against a bar of 0.35 and 1.76 for predicting no change", "least_change_taken_as_resolved": "0.95 eV"}, "conduction offset": {"bar": "missed, with a mean error in a change of 0.70 eV, against a bar of 0.35 and 1.42 for predicting no change", "least_change_taken_as_resolved": "0.95 eV"}}}, "known_limit": "Our DFT code often warns that a k-mesh, which is shifted off Γ, lacks the crystal's symmetry. For 107 bulk crystals with that warning, the HSE06 gaps were within 0.1 eV of VASP's. Its effect on the slabs is untested.", "warnings": ["Under this face, AlInN₂'s ordered cell has planes with unlike shares of In and Al, where a random alloy's are alike. So its bare levels and the values belong to this ordering and ending, and needn't be the alloy's.", "AlInN₂ is a small ordered cell, which stands for a crystal whose mixed atoms are usually disordered. Its gap and band edges may differ from a random one's by a few tenths of an eV.", "Nothing tests how far the two crystals would react in time, or whether this interface could be grown. Other faces, endings or oxygen contents can give very different values."], "caution": "Some of these results are doubtful; see the notes after them.", "substrate": {"formula": "AlInN2", "space_group": "Pmc2_1", "lattice_lengths_A": [3.288, 5.762, 5.368], "face": "(100)", "cells_in_the_ending": 1, "outer_planes_before_relaxing": "Al₂N₂, In₂N₂ at 1.6 Å", "on_the_relaxed_bare_face": "each element's outermost atom lies at a depth of 0.0 Å for N, 0.3 Å for Al and 1.6 Å for In", "hse06_gap_eV": 2.51, "r2scan_rvv10_gap_without_spin_orbit_coupling_eV": 1.75, "spin_orbit_coupling_included": true, "bare_ionisation_energy_eV": 6.79, "bare_electron_affinity_eV": 4.28}, "film": {"formula": "NbFeSb", "space_group": "F-43m", "lattice_lengths_A": [5.91, 5.91, 5.91], "face": "(110)", "cells_in_the_ending": 1, "outer_planes_before_relaxing": "NbFeSb, NbFeSb at 2.1 Å", "on_the_relaxed_bare_face": "each element's outermost atom lies at a depth of 0.0 Å for Sb, 0.3 Å for Nb and 0.4 Å for Fe", "note": "The lattice lengths are the unstrained crystal's, and the bare levels the strained film's.", "hse06_gap_eV": 1.26, "r2scan_rvv10_gap_without_spin_orbit_coupling_eV": 0.75, "spin_orbit_coupling_included": true, "bare_ionisation_energy_eV": 4.7, "bare_electron_affinity_eV": 3.44}, "fit": "4 cells of NbFeSb(110) on 3 of AlInN₂(100), with [001] along [010], in 92.8 Å² and 276 atoms; the film is strained by −2.5% and −3.7% in the plane and +2.8% along its normal", "values": {"valence_offset_eV": 2.05, "conduction_offset_eV": 0.79, "work_of_separation_J_per_m2": 2.25, "shortest_distance_across_A": 2.06, "interface_dipole_eV": -0.05, "alignment": "staggered (type II), with the lower conduction edge in AlInN₂ and the higher valence edge in NbFeSb"}, "standard_errors": {"valence_offset_eV": 0.31, "conduction_offset_eV": 0.31, "interface_dipole_eV": 0.37, "shortest_distance_across_A": 0.03}, "definitions": {"valence_offset_eV": "The film's valence edge less the substrate's.", "conduction_offset_eV": "The film's conduction edge less the substrate's.", "work_of_separation_J_per_m2": "The energy to part the interface into two relaxed slabs, with the film still strained.", "shortest_distance_across_A": "The shortest distance between an atom of the substrate and one of the film.", "interface_dipole_eV": "How far joining raises the film's levels against the substrate's, from where a common vacuum level puts them.", "standard_errors": "Rough allowances for tied endings, a field in a slab, charge in r²SCAN's bands or a semimetal's gap on the k-mesh. They aren't statistical, and leave out the method's own error."}, "search": ["the learned potential PET-MAD, with D3's dispersion, relaxed 32 placings of 2 pairs of endings, and has a work of separation of 2.29 J/m² for this one", "AlInN₂ ends, before relaxing and in one cell of its face, in Al₂N₂, In₂N₂ at 1.6 Å", "NbFeSb ends, before relaxing and in one cell of its face, in NbFeSb, NbFeSb at 2.1 Å", "AlInN₂'s indices are on its ordered cell's axes, and its (100) is the (11-20) face of its parent wurtzite"], "other_endings": ["in the same DFT with AlInN₂ ending in In₂N₂, Al₂N₂ at 1.6 Å, which ranks 0.01 J/m² behind: valence offset +1.58 eV, conduction offset +0.32 eV, dipole +0.57 eV and work of separation 2.25 J/m², with a bare ionisation energy of 5.72 eV for AlInN₂ and Nb–N nearest across (its joined cell's furthest atom, of In, moved 1.08 Å; less sure, for next to no gap in the joined cell and states deep in a bare slab's gap)", "another pair of endings ties with the first, in this ranking or in the potential's alone, so its values could have come first"], "bonding": "shortest distance across 2.06 Å (Fe–N, the film's atom first); contacts within 1.17 times their covalent radii and 0.7 Å of both atoms' shortest: Fe–N 2.2 per nm² at 2.06–2.10 Å, Nb–N 6.5 per nm² at 2.11–2.43 Å, Fe–Al 3.2 per nm² at 2.40–2.74 Å, Nb–Al 5.4 per nm² at 2.61–3.07 Å, Sb–Al 3.2 per nm² at 2.75–3.00 Å", "structure": {"cell_A": [[0.0, 5.762, 0.0], [-16.105, 0.0, 0.0], [0.0, 0.0, 56.0]], "symbols": "In In N N Al Al N N In In N N Al Al N N In In N N Al Al N N In In N N Al Al N N In In N N Al Al N N In In N N Al Al N N In In N N Al Al N N In In N N Al Al N N In In N N Al Al N N In In N N Al Al N N In In N N Al Al N N In In N N Al Al N N In In N N Al Al N N In In N N Al Al N N In In N N Al Al N N In In N N Al Al N N In In N N Al Al N N In In N N Al Al N N Nb Fe Sb Nb Fe Sb Nb Fe Sb Nb Fe Sb Nb Fe Sb Nb Fe Sb Nb Fe Sb Nb Fe Sb Nb Fe Sb Nb Fe Sb Nb Fe Sb Nb Fe Sb Nb Fe Sb Nb Fe Sb Nb Fe Sb Nb Fe Sb Nb Fe Sb Nb Fe Sb Nb Fe Sb Nb Fe Sb Nb Fe Sb Nb Fe Sb Nb Fe Sb Nb Fe Sb Nb Fe Sb Nb Fe Sb Nb Fe Sb Nb Fe Sb Nb Fe Sb Nb Fe Sb Nb Fe Sb Nb Fe Sb Nb Fe Sb Nb Fe Sb Nb Fe Sb Nb Fe Sb Nb Fe Sb Nb Fe Sb Nb Fe Sb Nb Fe Sb Nb Fe Sb Nb Fe Sb Nb Fe Sb Nb Fe Sb", "substrate_atoms": 144, "positions_from_the_learned_potential_A": [[-10.67, 4.85, 7.19], [-7.98, 0.91, 7.19], [-8.61, 4.69, 7.16], [-5.93, 1.07, 7.15], [-8.06, 3.81, 8.71], [-10.75, 1.95, 8.71], [-6.18, 3.65, 8.7], [-8.87, 2.11, 8.7], [-10.75, 4.75, 10.38], [-8.06, 1.01, 10.38], [-8.56, 4.67, 10.38], [-5.88, 1.1, 10.38], [-8.04, 3.81, 12.01], [-10.73, 1.96, 12.01], [-6.16, 3.65, 12.01], [-8.85, 2.11, 12.01], [-10.73, 4.75, 13.66], [-8.05, 1.01, 13.66], [-8.55, 4.67, 13.66], [-5.87, 1.09, 13.66], [-8.04, 3.81, 15.3], [-10.73, 1.96, 15.3], [-6.16, 3.65, 15.3], [-8.85, 2.11, 15.3], [-10.73, 4.75, 16.95], [-8.05, 1.01, 16.95], [-8.55, 4.67, 16.95], [-5.87, 1.09, 16.95], [-8.04, 3.81, 18.59], [-10.73, 1.96, 18.59], [-6.16, 3.65, 18.59], [-8.85, 2.11, 18.59], [-10.73, 4.75, 20.23], [-8.05, 1.01, 20.23], [-8.55, 4.67, 20.23], [-5.87, 1.09, 20.23], [-8.03, 3.82, 21.84], [-10.72, 1.97, 21.85], [-6.15, 3.65, 21.94], [-8.85, 2.12, 21.9], [-10.76, 4.75, 23.64], [-8.13, 1.04, 23.56], [-8.58, 4.73, 23.46], [-5.98, 0.98, 23.37], [-7.95, 3.85, 24.93], [-10.78, 2.07, 25.02], [-6.16, 3.51, 25.32], [-8.96, 2.3, 25.14], [-5.3, 4.85, 7.19], [-2.61, 0.91, 7.19], [-3.24, 4.69, 7.16], [-0.56, 1.07, 7.15], [-2.69, 3.81, 8.71], [-5.38, 1.95, 8.71], [-0.81, 3.65, 8.7], [-3.5, 2.11, 8.7], [-5.38, 4.75, 10.38], [-2.69, 1.01, 10.38], [-3.19, 4.67, 10.38], [-0.51, 1.1, 10.38], [-2.67, 3.81, 12.01], [-5.36, 1.96, 12.01], [-0.8, 3.65, 12.01], [-3.48, 2.11, 12.01], [-5.36, 4.75, 13.66], [-2.68, 1.01, 13.66], [-3.18, 4.67, 13.66], [-0.5, 1.09, 13.66], [-2.67, 3.81, 15.3], [-5.36, 1.96, 15.3], [-0.8, 3.65, 15.3], [-3.48, 2.11, 15.3], [-5.36, 4.75, 16.95], [-2.68, 1.01, 16.95], [-3.18, 4.67, 16.95], [-0.5, 1.09, 16.95], [-2.67, 3.81, 18.59], [-5.36, 1.96, 18.59], [-0.8, 3.65, 18.59], [-3.48, 2.11, 18.59], [-5.36, 4.75, 20.23], [-2.68, 1.01, 20.23], [-3.18, 4.67, 20.23], [-0.5, 1.09, 20.23], [-2.66, 3.81, 21.84], [-5.34, 1.94, 21.82], [-0.79, 3.63, 21.88], [-3.47, 2.1, 21.93], [-5.3, 4.7, 23.59], [-2.65, 1.07, 23.64], [-3.15, 4.75, 23.46], [-0.48, 1.0, 23.43], [-2.7, 3.82, 25.04], [-5.42, 1.87, 24.81], [-0.88, 3.36, 25.07], [-3.7, 2.27, 25.12], [-16.03, 4.85, 7.19], [-13.35, 0.91, 7.19], [-13.98, 4.69, 7.16], [-11.29, 1.07, 7.15], [-13.43, 3.81, 8.71], [-0.01, 1.95, 8.71], [-11.55, 3.65, 8.7], [-14.24, 2.11, 8.7], [-0.01, 4.75, 10.38], [-13.43, 1.01, 10.38], [-13.93, 4.67, 10.38], [-11.25, 1.1, 10.38], [-13.41, 3.81, 12.01], [-16.09, 1.96, 12.01], [-11.53, 3.65, 12.01], [-14.22, 2.11, 12.01], [-16.1, 4.75, 13.66], [-13.42, 1.01, 13.66], [-13.92, 4.67, 13.66], [-11.24, 1.09, 13.66], [-13.41, 3.81, 15.3], [-16.09, 1.96, 15.3], [-11.53, 3.65, 15.3], [-14.22, 2.11, 15.3], [-16.1, 4.75, 16.95], [-13.42, 1.01, 16.95], [-13.92, 4.67, 16.95], [-11.24, 1.09, 16.95], [-13.41, 3.81, 18.59], [-16.09, 1.96, 18.59], [-11.53, 3.65, 18.59], [-14.22, 2.11, 18.59], [-16.1, 4.75, 20.23], [-13.42, 1.01, 20.23], [-13.92, 4.67, 20.23], [-11.24, 1.09, 20.23], [-13.41, 3.82, 21.82], [-16.07, 1.94, 21.83], [-11.52, 3.68, 21.95], [-14.19, 2.11, 21.9], [-0.06, 4.68, 23.56], [-13.41, 1.05, 23.58], [-13.98, 4.76, 23.37], [-11.24, 1.09, 23.52], [-13.57, 3.91, 24.91], [-15.97, 1.85, 24.94], [-11.72, 3.63, 25.34], [-14.19, 2.2, 25.22], [-4.86, 2.96, 48.57], [-6.87, 4.32, 48.49], [-4.86, 0.12, 48.85], [-6.87, 0.03, 46.58], [-4.86, 1.48, 46.51], [-6.87, 2.93, 46.45], [-4.86, 2.9, 44.34], [-6.87, 4.33, 44.33], [-4.86, 0.05, 44.39], [-6.87, 0.01, 42.22], [-4.86, 1.44, 42.22], [-6.87, 2.92, 42.22], [-4.86, 2.89, 40.07], [-6.87, 4.32, 40.07], [-4.86, 0.04, 40.07], [-6.87, 0.01, 37.92], [-4.86, 1.44, 37.92], [-6.87, 2.92, 37.92], [-4.86, 2.89, 35.78], [-6.87, 4.32, 35.78], [-4.86, 0.04, 35.78], [-6.87, 0.01, 33.63], [-4.86, 1.44, 33.63], [-6.87, 2.92, 33.63], [-4.87, 2.92, 31.47], [-6.87, 4.31, 31.47], [-4.87, 0.07, 31.46], [-6.88, 0.01, 29.33], [-4.85, 1.51, 29.34], [-6.85, 2.92, 29.25], [-4.63, 3.08, 27.04], [-6.91, 4.25, 27.11], [-4.96, 0.19, 27.15], [-8.88, 2.96, 48.57], [-10.89, 4.32, 48.49], [-8.89, 0.12, 48.85], [-10.9, 0.03, 46.58], [-8.88, 1.48, 46.51], [-10.9, 2.93, 46.45], [-8.88, 2.9, 44.34], [-10.9, 4.33, 44.33], [-8.88, 0.05, 44.39], [-10.9, 0.01, 42.22], [-8.88, 1.44, 42.22], [-10.9, 2.92, 42.22], [-8.88, 2.89, 40.07], [-10.9, 4.32, 40.07], [-8.88, 0.04, 40.07], [-10.9, 0.01, 37.92], [-8.88, 1.44, 37.92], [-10.9, 2.92, 37.92], [-8.88, 2.89, 35.78], [-10.9, 4.32, 35.78], [-8.88, 0.04, 35.78], [-10.9, 0.01, 33.63], [-8.88, 1.44, 33.63], [-10.9, 2.92, 33.63], [-8.87, 2.88, 31.47], [-10.89, 4.3, 31.49], [-8.88, 0.02, 31.5], [-10.89, 5.71, 29.37], [-8.88, 1.38, 29.38], [-10.91, 2.86, 29.35], [-8.93, 2.75, 27.21], [-10.91, 4.08, 27.17], [-8.95, 5.67, 27.2], [-12.91, 2.96, 48.57], [-14.92, 4.32, 48.49], [-12.91, 0.12, 48.85], [-14.92, 0.03, 46.58], [-12.91, 1.48, 46.51], [-14.92, 2.93, 46.45], [-12.91, 2.9, 44.34], [-14.92, 4.33, 44.33], [-12.91, 0.05, 44.39], [-14.92, 0.01, 42.22], [-12.91, 1.44, 42.22], [-14.92, 2.92, 42.22], [-12.91, 2.89, 40.07], [-14.92, 4.32, 40.07], [-12.91, 0.04, 40.07], [-14.92, 0.01, 37.92], [-12.91, 1.44, 37.92], [-14.92, 2.92, 37.92], [-12.91, 2.89, 35.78], [-14.92, 4.32, 35.78], [-12.91, 0.04, 35.78], [-14.92, 0.01, 33.63], [-12.91, 1.44, 33.63], [-14.92, 2.92, 33.63], [-12.91, 2.9, 31.49], [-14.92, 4.34, 31.52], [-12.91, 0.04, 31.49], [-14.93, 0.08, 29.33], [-12.91, 1.43, 29.38], [-14.92, 2.98, 29.35], [-13.01, 2.8, 27.17], [-14.89, 4.47, 27.33], [-12.79, 0.06, 27.19], [-0.83, 2.96, 48.57], [-2.84, 4.32, 48.49], [-0.83, 0.12, 48.85], [-2.84, 0.03, 46.58], [-0.83, 1.48, 46.51], [-2.84, 2.93, 46.45], [-0.83, 2.9, 44.34], [-2.84, 4.33, 44.33], [-0.83, 0.05, 44.39], [-2.84, 0.01, 42.22], [-0.83, 1.44, 42.22], [-2.84, 2.92, 42.22], [-0.83, 2.89, 40.07], [-2.84, 4.32, 40.07], [-0.83, 0.04, 40.07], [-2.84, 0.01, 37.92], [-0.83, 1.44, 37.92], [-2.84, 2.92, 37.92], [-0.83, 2.89, 35.78], [-2.84, 4.32, 35.78], [-0.83, 0.04, 35.78], [-2.84, 0.01, 33.63], [-0.83, 1.44, 33.63], [-2.84, 2.92, 33.63], [-0.83, 2.93, 31.49], [-2.85, 4.36, 31.53], [-0.83, 0.07, 31.48], [-2.83, 0.14, 29.33], [-0.83, 1.54, 29.41], [-2.84, 3.01, 29.38], [-0.86, 3.36, 27.15], [-2.84, 4.54, 27.37], [-0.81, 0.4, 27.12]], "relaxed_positions_A": [[-10.67, 4.85, 7.19], [-7.98, 0.91, 7.19], [-8.61, 4.69, 7.16], [-5.93, 1.07, 7.15], [-8.06, 3.81, 8.71], [-10.75, 1.95, 8.71], [-6.18, 3.65, 8.7], [-8.87, 2.11, 8.7], [-10.75, 4.75, 10.38], [-8.06, 1.01, 10.38], [-8.56, 4.67, 10.38], [-5.88, 1.1, 10.38], [-8.04, 3.81, 12.01], [-10.73, 1.96, 12.01], [-6.16, 3.65, 12.01], [-8.85, 2.11, 12.01], [-10.73, 4.75, 13.66], [-8.05, 1.01, 13.66], [-8.55, 4.67, 13.66], [-5.87, 1.09, 13.66], [-8.04, 3.81, 15.3], [-10.73, 1.96, 15.3], [-6.16, 3.65, 15.3], [-8.85, 2.11, 15.3], [-10.73, 4.75, 16.95], [-8.05, 1.01, 16.95], [-8.55, 4.67, 16.95], [-5.87, 1.09, 16.95], [-8.04, 3.81, 18.59], [-10.73, 1.96, 18.59], [-6.16, 3.65, 18.59], [-8.85, 2.11, 18.59], [-10.73, 4.75, 20.23], [-8.05, 1.01, 20.23], [-8.55, 4.67, 20.23], [-5.87, 1.09, 20.23], [-8.04, 3.8, 21.85], [-10.73, 1.97, 21.87], [-6.15, 3.64, 21.92], [-8.85, 2.1, 21.9], [-10.79, 4.75, 23.65], [-8.13, 1.01, 23.59], [-8.6, 4.69, 23.46], [-5.98, 0.96, 23.37], [-7.98, 3.8, 24.95], [-10.82, 2.04, 25.09], [-6.17, 3.49, 25.31], [-8.97, 2.22, 25.2], [-5.3, 4.85, 7.19], [-2.61, 0.91, 7.19], [-3.24, 4.69, 7.16], [-0.56, 1.07, 7.15], [-2.69, 3.81, 8.71], [-5.38, 1.95, 8.71], [-0.81, 3.65, 8.7], [-3.5, 2.11, 8.7], [-5.38, 4.75, 10.38], [-2.69, 1.01, 10.38], [-3.19, 4.67, 10.38], [-0.51, 1.1, 10.38], [-2.67, 3.81, 12.01], [-5.36, 1.96, 12.01], [-0.8, 3.65, 12.01], [-3.48, 2.11, 12.01], [-5.36, 4.75, 13.66], [-2.68, 1.01, 13.66], [-3.18, 4.67, 13.66], [-0.5, 1.09, 13.66], [-2.67, 3.81, 15.3], [-5.36, 1.96, 15.3], [-0.8, 3.65, 15.3], [-3.48, 2.11, 15.3], [-5.36, 4.75, 16.95], [-2.68, 1.01, 16.95], [-3.18, 4.67, 16.95], [-0.5, 1.09, 16.95], [-2.67, 3.81, 18.59], [-5.36, 1.96, 18.59], [-0.8, 3.65, 18.59], [-3.48, 2.11, 18.59], [-5.36, 4.75, 20.23], [-2.68, 1.01, 20.23], [-3.18, 4.67, 20.23], [-0.5, 1.09, 20.23], [-2.67, 3.8, 21.86], [-5.35, 1.94, 21.84], [-0.79, 3.64, 21.87], [-3.47, 2.1, 21.91], [-5.31, 4.67, 23.63], [-2.66, 1.07, 23.66], [-3.16, 4.75, 23.45], [-0.49, 1.03, 23.43], [-2.71, 3.83, 25.05], [-5.42, 1.81, 24.88], [-0.88, 3.44, 25.08], [-3.69, 2.28, 25.06], [-16.03, 4.85, 7.19], [-13.35, 0.91, 7.19], [-13.98, 4.69, 7.16], [-11.29, 1.07, 7.15], [-13.43, 3.81, 8.71], [-0.01, 1.95, 8.71], [-11.55, 3.65, 8.7], [-14.24, 2.11, 8.7], [-0.01, 4.75, 10.38], [-13.43, 1.01, 10.38], [-13.93, 4.67, 10.38], [-11.25, 1.1, 10.38], [-13.41, 3.81, 12.01], [-16.09, 1.96, 12.01], [-11.53, 3.65, 12.01], [-14.22, 2.11, 12.01], [-16.1, 4.75, 13.66], [-13.42, 1.01, 13.66], [-13.92, 4.67, 13.66], [-11.24, 1.09, 13.66], [-13.41, 3.81, 15.3], [-16.09, 1.96, 15.3], [-11.53, 3.65, 15.3], [-14.22, 2.11, 15.3], [-16.1, 4.75, 16.95], [-13.42, 1.01, 16.95], [-13.92, 4.67, 16.95], [-11.24, 1.09, 16.95], [-13.41, 3.81, 18.59], [-16.09, 1.96, 18.59], [-11.53, 3.65, 18.59], [-14.22, 2.11, 18.59], [-16.1, 4.75, 20.23], [-13.42, 1.01, 20.23], [-13.92, 4.67, 20.23], [-11.24, 1.09, 20.23], [-13.41, 3.82, 21.83], [-16.08, 1.95, 21.84], [-11.52, 3.68, 21.93], [-14.2, 2.12, 21.89], [-0.05, 4.71, 23.57], [-13.43, 1.09, 23.61], [-13.98, 4.78, 23.36], [-11.25, 1.09, 23.52], [-13.57, 3.96, 24.94], [-16.01, 1.89, 24.98], [-11.72, 3.65, 25.28], [-14.23, 2.27, 25.2], [-4.85, 3.01, 48.59], [-6.86, 4.37, 48.52], [-4.85, 0.17, 48.87], [-6.86, 0.08, 46.61], [-4.85, 1.53, 46.53], [-6.86, 2.98, 46.47], [-4.85, 2.95, 44.36], [-6.86, 4.38, 44.35], [-4.85, 0.1, 44.42], [-6.86, 0.06, 42.24], [-4.85, 1.49, 42.24], [-6.86, 2.97, 42.24], [-4.85, 2.94, 40.09], [-6.86, 4.37, 40.09], [-4.85, 0.09, 40.09], [-6.86, 0.06, 37.95], [-4.85, 1.49, 37.95], [-6.86, 2.97, 37.95], [-4.85, 2.94, 35.8], [-6.86, 4.37, 35.8], [-4.85, 0.09, 35.8], [-6.86, 0.06, 33.65], [-4.85, 1.49, 33.65], [-6.86, 2.97, 33.65], [-4.85, 2.96, 31.5], [-6.87, 4.36, 31.47], [-4.85, 0.11, 31.49], [-6.86, 0.06, 29.35], [-4.85, 1.53, 29.35], [-6.83, 2.96, 29.3], [-4.67, 3.08, 27.07], [-6.94, 4.23, 27.07], [-4.96, 0.19, 27.18], [-8.88, 3.01, 48.59], [-10.89, 4.37, 48.52], [-8.88, 0.17, 48.87], [-10.89, 0.08, 46.61], [-8.88, 1.53, 46.53], [-10.89, 2.98, 46.47], [-8.88, 2.95, 44.36], [-10.89, 4.38, 44.35], [-8.88, 0.1, 44.42], [-10.89, 0.06, 42.24], [-8.88, 1.49, 42.24], [-10.89, 2.97, 42.24], [-8.88, 2.94, 40.09], [-10.89, 4.37, 40.09], [-8.88, 0.09, 40.09], [-10.89, 0.06, 37.95], [-8.88, 1.49, 37.95], [-10.89, 2.97, 37.95], [-8.88, 2.94, 35.8], [-10.89, 4.37, 35.8], [-8.88, 0.09, 35.8], [-10.89, 0.06, 33.65], [-8.88, 1.49, 33.65], [-10.89, 2.97, 33.65], [-8.86, 2.93, 31.49], [-10.89, 4.35, 31.48], [-8.88, 0.07, 31.52], [-10.9, 5.74, 29.38], [-8.87, 1.41, 29.36], [-10.91, 2.89, 29.38], [-8.89, 2.78, 27.23], [-10.88, 4.11, 27.15], [-8.92, 5.65, 27.25], [-12.9, 3.01, 48.59], [-14.91, 4.37, 48.52], [-12.91, 0.17, 48.87], [-14.92, 0.08, 46.61], [-12.9, 1.53, 46.53], [-14.92, 2.98, 46.47], [-12.9, 2.95, 44.36], [-14.92, 4.38, 44.35], [-12.9, 0.1, 44.42], [-14.92, 0.06, 42.24], [-12.9, 1.49, 42.24], [-14.92, 2.97, 42.24], [-12.9, 2.94, 40.09], [-14.92, 4.37, 40.09], [-12.9, 0.09, 40.09], [-14.92, 0.06, 37.95], [-12.9, 1.49, 37.95], [-14.92, 2.97, 37.95], [-12.9, 2.94, 35.8], [-14.92, 4.37, 35.8], [-12.9, 0.09, 35.8], [-14.92, 0.06, 33.65], [-12.9, 1.49, 33.65], [-14.92, 2.97, 33.65], [-12.91, 2.94, 31.51], [-14.91, 4.36, 31.51], [-12.92, 0.09, 31.5], [-14.95, 0.08, 29.3], [-12.9, 1.44, 29.33], [-14.91, 2.97, 29.37], [-12.93, 2.8, 27.19], [-14.88, 4.42, 27.29], [-12.8, 0.06, 27.17], [-0.83, 3.01, 48.59], [-2.84, 4.37, 48.52], [-0.83, 0.17, 48.87], [-2.84, 0.08, 46.61], [-0.83, 1.53, 46.53], [-2.84, 2.98, 46.47], [-0.83, 2.95, 44.36], [-2.84, 4.38, 44.35], [-0.83, 0.1, 44.42], [-2.84, 0.06, 42.24], [-0.83, 1.49, 42.24], [-2.84, 2.97, 42.24], [-0.83, 2.94, 40.09], [-2.84, 4.37, 40.09], [-0.83, 0.09, 40.09], [-2.84, 0.06, 37.95], [-0.83, 1.49, 37.95], [-2.84, 2.97, 37.95], [-0.83, 2.94, 35.8], [-2.84, 4.37, 35.8], [-0.83, 0.09, 35.8], [-2.84, 0.06, 33.65], [-0.83, 1.49, 33.65], [-2.84, 2.97, 33.65], [-0.83, 2.96, 31.51], [-2.85, 4.39, 31.54], [-0.82, 0.1, 31.51], [-2.82, 0.18, 29.36], [-0.83, 1.55, 29.41], [-2.84, 3.04, 29.41], [-0.87, 3.41, 27.18], [-2.85, 4.52, 27.39], [-0.82, 0.44, 27.13]], "largest_force_eV_per_A": 0.054}, "notes_on_the_results": {"warnings": ["Alone, the slab of NbFeSb has states deep in its gap, as a face that isn't fully reconstructed does. Its bare levels, the dipole and the work may therefore be far from a real surface's, and so may the line-up where the crystals hardly bond.", "In r²SCAN's narrower gaps the two crystals' bands overlap, so charge that passes between them may make the offsets too small."]}, "run_times": ["structure search with the learned potential PET-MAD and D3 (276 atoms): 533 s on 16 vCPUs (AMD EPYC).", "r²SCAN+rVV10 potentials and edges of a bulk crystal in our DFT code, 2 runs (3 to 8 atoms): 3 to 5 s each on 16 vCPUs (AMD EPYC).", "HSE06 band edges of a bulk crystal in our DFT code, 2 runs (3 to 8 atoms): 9 to 11 s each on 16 vCPUs (AMD EPYC).", "r²SCAN+rVV10 relaxation of a slab in our DFT code, 5 runs (132 to 276 atoms): 151 to 4,451 s each on 16 vCPUs (AMD EPYC, Intel Xeon).", "r²SCAN+rVV10 single point of a slab in our DFT code, 5 runs (132 to 276 atoms): 174 to 1,051 s each on 16 vCPUs (Intel Xeon)."]}